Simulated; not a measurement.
{"reaction": "Ru(acac)3 + CH3OH → Ru(CH3O)(acac)2 + Hacac", "what": "Protolysis in the gas: the CH3O of CH3OH takes the place of acac on Ru, and that leaves with its H.", "abbreviations": {"Hacac": "acetylacetone (enol), C5H8O2", "acac": "acetylacetonate, C5H7O2"}, "about": "One reaction of two uncharged molecules in the gas. The first is a precursor for atomic layer or chemical vapour deposition, a fragment of one or the product of its earlier exchanges, and the other a co-reactant, etchant, by-product or radical that it may meet. Such reactions run where doses overlap, and are only analogues of those on a surface. The reaction was listed by rule, so the same pair may react faster in another way, and its molecules may never have been made. Each is taken as a monomer, though some, such as BH3 and many of Al's, dimerise. Formulas show which atoms are joined, and no multiple bonds.", "method": {"program": "PySCF 2.15.1, in Gaussian basis sets with density fitting. Elements beyond Kr have scalar-relativistic core potentials, and lighter ones no relativity.", "search": "The learned potential OrbMol-v2 searched each molecule's shapes, conformers and spins. It sought the path from random guesses with the bonds half made, and by drawing the free molecules together, and followed each saddle down on both sides. Isomers of one complex are taken to interconvert freely.", "structures": "The lowest few forms of each molecule and the lowest path's saddles were relaxed in ωB97X-D3(BJ), in def2-TZVP with def2-SVP on C and H. So were that path's intermediates, and the reactants' complex and the deepest one where the potential binds them by over 34 kJ/mol, in one whole spin. That functional also gave the harmonic vibrations (by finite differences), the dipoles, the Mayer bond orders and the Hirshfeld charges, whose free atoms are spherical, spin-restricted Hartree–Fock ones. A structure that is marked as repeated is ωB97X-V's instead, as are its vibrations.", "energies": "Single points on those structures in def2-TZVPD, with no counterpoise correction. ωB97M-V is the main method, and each molecule has the spin that is lowest in it. Open shells are unrestricted, and so is a singlet saddle, pair's complex or molecule with a partly filled d shell, where ωB97X-D3(BJ) finds that lower. Those states were tested for stability only in that functional, from which the others start. The d⁰ molecules of Cr, Ru and Os were tested too, unless a doubt says otherwise, but are taken as open shells only where all four functionals prefer that by 8 kJ/mol or more, since exact exchange favours it. Other singlet molecules are restricted and untested. r²SCAN has no exact exchange, and usually puts barriers too low. Spin–orbit coupling is left out, but for the levels of free O, OH and halogen atoms, which are from separate first-order PBE0 runs in our DFT code.", "thermal_terms": "Ideal gases at 1 bar, of rigid rotors with unscaled harmonic vibrations, each in one conformer. The entropy of modes under about 100 cm⁻¹ is damped by Grimme's formula. All the methods share these terms."}, "known_errors": ["Against measurements on small molecules, ωB97M-V missed three of our five marks. Its reaction enthalpies are off by 7 kJ/mol on average (8%) in 27 cases with no transition metal, which passed, and by 20 (24%) in 14 with one, which missed. Its 16 rates of abstraction are off threefold on average, which passed. Its 12 other rates are off twentyfold, and their changes between like cases by 106%, which missed. The worst are its only two of transition metals: Ti(NMe2)4 with NH3 is ten million times too slow, for no known reason, and Fe(CO)4 with H2, which changes spin, 20,000 times too fast. Its 20 activation energies are off by 7 kJ/mol (42%), which missed. In that order CCSD(T), which lacks that Ti case, is off by 6%, 16%, elevenfold, eightfold and 21%. Four more cases have no calculated rate. Nearly all the rates are of silanes and germanes, and none is of Mo, W, Ru, Rh or Ir, nor of an exchange between centres, a silylation, an addition to an oxo or a transfer of O.", "In 47 random cases with a rate, most of them small, a separate search from other random starts gave one over ten times higher in 1 (2%), by 300,000 times, and over ten times lower in 2.", "DFT refines only the potential's lowest saddle for a stage, unless that fails. "], "molecules": {"Ru(acac)3": {"spin": "doublet", "reacting_bonds": ["Ru–O 2.00 Å, order 0.58; summed over that group's 2 donor atoms, 1.09"], "charges_e": ["Ru +0.57"], "dipole_D": 0.9, "symmetry_number": 2}, "CH3OH": {"spin": "singlet", "reacting_bonds": ["H–O 0.96 Å, order 0.98"], "dipole_D": 1.78, "symmetry_number": 1}, "Ru(CH3O)(acac)2": {"repeated": "So it was repeated in ωB97X-V, which gave any structure and vibrations here. ", "spin": "doublet", "reacting_bonds": ["Ru–O 1.86 Å, order 1.07"], "charges_e": ["Ru +0.59"], "dipole_D": 1.22, "symmetry_number": 1}, "Hacac": {"spin": "singlet", "reacting_bonds": ["H–O 1.01 Å, order 0.86"], "dipole_D": 3.23, "symmetry_number": 1}}, "reaction_enthalpy_at_298_K_kJ_mol": {"ωB97M-V": 125.7, "PW6B95-D3(BJ)": 115.1, "PBE0-D3(BJ)": 111.7, "r²SCAN-D4": 121.6, "range": "14.0 kJ/mol, 12% of their mean size", "signs": "agree"}, "of_which_zero_point_kJ_mol": -1.8, "reaction_entropy_at_298_K_J_mol_K": 33.8, "ωB97M-V_reaction_free_energy_at_1_bar_kJ_mol": {"100 °C": 112.8, "200 °C": 109.0, "300 °C": 105.2, "400 °C": 101.4}, "paths": [{"whole_spin": "doublet", "tries": 244, "path": "The lowest that one search found, which DFT didn't confirm whole, so it has no rate. A lower one may exist.", "another_search": "Those tries were in two searches, of which the other gave a path that DFT didn't confirm whole.", "stages": [{"unchecked": "On the potential the free products can fall together into the reactants' complex with no barrier. DFT's check of that failed."}], "lowest_complexes_found": [{"what": "the reactants' complex", "enthalpy_over_the_free_reactants_at_298_K_kJ_mol": {"ωB97M-V": -38.4, "PW6B95-D3(BJ)": -35.0, "PBE0-D3(BJ)": -37.3, "r²SCAN-D4": -37.7, "range": "3.4 kJ/mol, 9% of their mean size", "signs": "agree"}, "entropy_at_298_K_J_mol_K": -151.0, "parting": ["Ru–O 2.01 Å, order 0.55; summed over that group's 2 donor atoms, 1.02", "H–O 0.97 Å, order 0.94"], "forming": ["Ru–O 4.10 Å, order 0.00", "H–O 1.90 Å, order 0.03"], "charge_on_the_first_reactants_atoms_e": 0.08, "spin_on_them": 1.0}]}], "run_times": ["search over shapes, conformers and spins, with the learned potential OrbMol-v2, 2 runs (34 to 43 atoms): 131 to 239 s each on 16 vCPUs (AMD EPYC, Intel Xeon).", "ωB97X-D3(BJ) relaxations and vibrations, and single points in four functionals, in PySCF, 2 runs (34 to 43 atoms): 8,859 to 23,946 s each on 32 vCPUs (AMD EPYC).", "search over shapes, conformers and spins, with the learned potential OrbMol-v2, 2 runs (6 to 15 atoms): 12 to 67 s each on 4 vCPUs (AMD EPYC).", "ωB97X-D3(BJ) relaxations and vibrations, and single points in four functionals, in PySCF (6 atoms): 31 s on 4 vCPUs (AMD EPYC).", "ωB97X-D3(BJ) relaxations and vibrations, and single points in four functionals, in PySCF (15 atoms): 399 s on 8 vCPUs (AMD EPYC).", "search for a reaction's path, with the learned potential OrbMol-v2 (49 atoms): 3,292 s on 16 vCPUs (AMD EPYC).", "a saddle search in PySCF, with no result as it passed its time limit: 60,004 s on 32 vCPUs (AMD EPYC).", "a saddle search in PySCF, with no result as it passed its time limit: 60,004 s on 60 vCPUs (AMD EPYC).", "a complex's relaxation in PySCF, with no result as it passed its time limit, 2 runs: 60,004 s each on 32 vCPUs (AMD EPYC).", "ωB97X-D3(BJ) relaxation of a complex, its vibrations, and single points in four functionals, in PySCF, 2 runs (49 atoms): 30,432 to 37,966 s each on 60 vCPUs (AMD EPYC).", "search for a reaction's path, with the learned potential OrbMol-v2 (49 atoms): 4,735 s on 32 vCPUs (AMD EPYC).", "single points along a path in PySCF, with no result as it passed its time limit: 60,004 s on 32 vCPUs (AMD EPYC).", "single points along a path in PySCF, with no result as it passed its time limit: 60,004 s on 60 vCPUs (Intel Xeon).", "ωB97X-V relaxations and vibrations, and single points in four functionals, in PySCF (34 atoms): 11,272 s on 32 vCPUs (AMD EPYC)."]}